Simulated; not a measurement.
{"material": "amorphous Si₇₀Al₁₈Y₁₂ oxide", "family": "silicate, aluminate and oxynitride glasses", "design": {"Al": 18, "Mg": 0, "Sr": 0, "La": 0, "Y": 12, "Sc": 0, "Ta": 0, "Ti": 0, "nitrogen": 0}, "nominal_atomic_percent": {"Si": 24.56, "Al": 6.32, "Y": 4.21, "O": 64.91}, "method": "One small cell of this glass, which a learned potential quenched from the melt. r²SCAN in the DFT code relaxed the atoms without spin, in a cell whose volume the potential had set, and HSE06 was run on the result. A gap lies between a cell's highest filled and lowest empty levels at Γ, so tail and defect states count. The formation energy is from the elements' crystals and O₂ and N₂ molecules, with no correction. The quench is many orders of magnitude faster than any real melt's, and the glass has no hydrogen or pores, so a deposited film may be denser or lighter. This composition may crystallise or unmix when it is really melted.", "check_against_measurements": "None of these values has been checked against measurements.", "atoms_in_the_cell": {"Al": 4, "O": 50, "Si": 19, "Y": 4}, "shows_crystalline_order": false, "formation_energy_ev_per_atom": -3.043, "r2scan_gap_ev": 4.159, "hse06_gap_ev": 5.281, "relaxation": {"converged": true, "steps": 6, "energy_change_ev": -0.116, "largest_force_left_ev_per_angstrom": 0.042}, "structure_from_the_learned_potential": {"cubic_cell_side_angstrom": 10.386, "positions_angstrom": {"Al": [[8.264, 2.493, 1.35], [1.437, 3.725, 7.784], [4.203, 3.727, 6.639], [7.097, 4.827, 2.965]], "O": [[6.449, 4.598, 4.639], [1.621, 1.139, 1.802], [9.425, 1.19, 1.084], [5.868, 10.036, 2.568], [4.754, 9.278, 4.867], [9.207, 8.437, 3.441], [5.059, 7.12, 0.239], [4.16, 1.525, 2.622], [6.207, 1.776, 4.085], [4.862, 0.389, 7.655], [3.319, 2.127, 0.183], [8.959, 7.482, 7.428], [8.887, 3.669, 0.233], [5.663, 2.748, 6.272], [1.161, 7.208, 2.69], [10.308, 1.198, 4.915], [1.205, 9.432, 4.157], [3.113, 7.288, 6.148], [4.606, 5.345, 7.115], [0.966, 10.228, 9.871], [2.348, 5.427, 4.472], [0.558, 3.612, 4.452], [10.238, 9.538, 6.39], [0.509, 5.339, 0.979], [9.602, 8.166, 9.87], [1.757, 7.519, 0.051], [1.116, 8.106, 8.106], [8.348, 2.874, 5.49], [0.521, 7.045, 5.691], [8.246, 6.1, 2.844], [0.338, 9.341, 1.643], [7.342, 6.909, 9.465], [7.323, 8.132, 1.422], [4.479, 7.673, 2.761], [3.045, 2.92, 7.725], [9.652, 5.619, 9.086], [6.717, 7.932, 3.971], [3.283, 3.144, 5.127], [3.102, 5.889, 1.406], [3.54, 9.153, 9.05], [1.832, 5.354, 7.192], [6.625, 1.781, 1.295], [6.178, 9.301, 9.655], [5.282, 8.007, 7.576], [7.975, 3.373, 2.808], [2.472, 3.449, 2.607], [2.221, 0.44, 6.219], [5.634, 5.324, 2.113], [0.939, 3.651, 9.431], [0.181, 2.941, 6.906]], "Si": [[7.94, 7.643, 2.867], [2.913, 2.135, 1.723], [1.591, 6.453, 1.338], [1.937, 6.248, 5.804], [6.505, 7.907, 0.043], [2.151, 3.833, 4.146], [0.766, 8.578, 9.666], [4.587, 6.433, 1.677], [5.391, 8.824, 3.481], [5.784, 1.277, 2.538], [0.873, 0.004, 5.439], [5.06, 9.366, 8.44], [6.782, 3.041, 5.061], [0.391, 8.584, 3.06], [0.413, 0.431, 1.032], [10.167, 4.483, 10.165], [10.372, 8.025, 6.863], [8.859, 6.994, 8.98], [9.986, 2.699, 5.438]], "Y": [[5.248, 6.903, 5.734], [3.353, 6.958, 8.388], [4.281, 0.924, 5.55], [2.891, 0.978, 8.822]]}}, "structure_relaxed_by_dft": {"cubic_cell_side_angstrom": 10.386, "positions_angstrom": {"Al": [[8.24, 2.508, 1.348], [1.424, 3.709, 7.779], [4.208, 3.708, 6.643], [7.117, 4.829, 2.974]], "O": [[6.452, 4.606, 4.647], [1.609, 1.149, 1.838], [9.426, 1.215, 1.079], [5.864, 10.032, 2.565], [4.774, 9.257, 4.882], [9.201, 8.443, 3.443], [5.079, 7.136, 0.256], [4.151, 1.502, 2.657], [6.198, 1.768, 4.086], [4.869, 0.374, 7.654], [3.34, 2.101, 0.214], [8.96, 7.505, 7.434], [8.86, 3.71, 0.247], [5.663, 2.747, 6.258], [1.145, 7.214, 2.679], [10.309, 1.199, 4.868], [1.203, 9.429, 4.139], [3.107, 7.298, 6.149], [4.602, 5.337, 7.093], [0.978, 10.25, 9.884], [2.356, 5.428, 4.478], [0.549, 3.616, 4.446], [10.236, 9.552, 6.372], [0.518, 5.333, 0.976], [9.591, 8.179, 9.871], [1.742, 7.534, 0.059], [1.095, 8.133, 8.126], [8.348, 2.867, 5.485], [0.526, 7.05, 5.716], [8.277, 6.093, 2.826], [0.323, 9.337, 1.625], [7.358, 6.903, 9.475], [7.318, 8.13, 1.427], [4.458, 7.697, 2.769], [3.049, 2.906, 7.734], [9.681, 5.631, 9.077], [6.709, 7.902, 3.955], [3.257, 3.138, 5.139], [3.107, 5.898, 1.403], [3.562, 9.137, 9.046], [1.838, 5.34, 7.186], [6.595, 1.798, 1.292], [6.19, 9.293, 9.622], [5.286, 7.979, 7.563], [7.955, 3.356, 2.832], [2.482, 3.444, 2.61], [2.223, 0.437, 6.179], [5.634, 5.363, 2.164], [0.933, 3.645, 9.434], [0.192, 2.905, 6.893]], "Si": [[7.939, 7.62, 2.862], [2.919, 2.114, 1.749], [1.59, 6.455, 1.328], [1.934, 6.242, 5.811], [6.521, 7.916, 0.035], [2.14, 3.827, 4.149], [0.752, 8.602, 9.696], [4.599, 6.457, 1.691], [5.4, 8.823, 3.484], [5.782, 1.277, 2.538], [0.867, 0.016, 5.415], [5.064, 9.348, 8.423], [6.784, 3.041, 5.047], [0.376, 8.587, 3.049], [0.403, 0.452, 1.045], [10.152, 4.483, 10.165], [10.372, 8.049, 6.866], [8.873, 6.998, 8.981], [9.979, 2.69, 5.425]], "Y": [[5.264, 6.845, 5.724], [3.355, 6.958, 8.357], [4.294, 0.916, 5.536], [2.916, 0.994, 8.84]]}}, "run_times": ["a learned potential's quench at 7 K/ps in LAMMPS, 4 melts to a run, 4 runs (399 atoms): 3,795 to 3,845 s each on 4 vCPUs (AMD EPYC).", "a learned potential's quench of 6 small cells in LAMMPS (80 atoms): 238 s on 4 vCPUs (AMD EPYC).", "r²SCAN relaxation, 6 runs (77 to 82 atoms): 35 to 85 s each on 16 vCPUs (AMD EPYC, Intel Xeon).", "r²SCAN single point, 6 runs (77 to 82 atoms): 7 to 32 s each on 16 vCPUs (AMD EPYC, Intel Xeon).", "HSE06 single point, 6 runs (77 to 82 atoms): 24 to 56 s each on 16 vCPUs (AMD EPYC)."]}